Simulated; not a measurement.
{"formula": "Y2RuRh3Si4", "space_group": "P-4m2", "property": "Bader charges", "method": {"name": "r²SCAN, with Bader's analysis of the density", "program": "our DFT code", "known_error": "In our tests on over 100 crystals, our DFT code's and VASP's mean charges of an element differed by 0.01 e in the median, and by about 0.3 e at most, in perchlorates, where our DFT code's match a calculation with all the electrons."}, "notes": ["Sites are numbered by element in the order of the structure's list, and are given only where an element's atoms differ by 0.05 e or more.", "A Bader charge is not an oxidation state: in a salt it's usually smaller, and in an alloy it also counts how the atoms share the space.", "Our own script averages the atoms' charges, and gives any maximum of the density on a bond between two like atoms of a non-metal or metalloid to those atoms.", "Electrons between the atoms, as in an electride, count as an atom's unless the density has a maximum there."], "values": {"mean_charges_e": {"Y": 1.78, "Ru": -1.12, "Rh": -1.13, "Si": 0.24}, "charges_of_unlike_sites_e": {"Rh1": -1.2, "Rh2": -1.09, "Rh3": -1.1, "Si1": 0.21, "Si2": 0.27}, "mean_basin_volumes_Å3": {"Y": 14.7, "Ru": 19.3, "Rh": 19.3, "Si": 14.3}}, "structure": {"cell": {"a": 4.074, "c": 9.846}, "sites": [["Y", "2g", 0, 0.5, 0.2462], ["Ru", "1a", 0, 0, 0], ["Rh", "1b", 0.5, 0.5, 0], ["Rh", "1c", 0.5, 0.5, 0.5], ["Rh", "1d", 0, 0, 0.5], ["Si", "2g", 0, 0.5, 0.6268], ["Si", "2g", 0, 0.5, 0.878]], "relaxed_in": "r²SCAN", "starting_structure": "a guess, made by putting other elements into another crystal's structure, and relaxing or resizing it with learned potentials"}, "ground_state": {"method": "r²SCAN", "program": "our DFT code", "energy_above_hull_meV_per_atom": 2, "magnetic_order": "none"}, "run_times": {"this_property": ["Our DFT code, r²SCAN single point with Bader charges (10 atoms, 576 k-points): 63 s on 4 vCPUs (AMD EPYC)."]}}